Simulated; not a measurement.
{"subject": "Segregation of In to the Σ9 (114)[1-10] symmetric tilt boundary of Cu (fcc)", "series": ["Guests at the Σ9 (114)[1-10] symmetric tilt boundary of Cu (fcc), in which the guest changes", "In at the grain boundaries of Cu (fcc), in which the boundary changes", "In at the Σ9 (114)[1-10] symmetric tilt boundary of fcc metals, in which the host changes"], "method": "Plane-wave PAW r²SCAN, at a cutoff of 450 eV, with no spin–orbit coupling, zero-point energy or entropy. The periodic cell has 216 sites and one guest for every 1.08 nm² of the boundary, 10.1 Å from its images. Its size is fixed, and its second boundary, whose atoms are held, is 11.5 Å away. The learned potential PET-MAD proposed forms at the boundary from 24 starts. r²SCAN relaxed 7 of those forms, mostly the likeliest to be lowest. The perfect crystal, in a cell of 108 sites, was searched likewise. The starts had the guest both on sites and in holes, and an atom that it replaces goes to the perfect crystal. A guest beside a vacancy wasn't tried, and a large one may lie lower there. Relaxations ran to 0.015 eV/Å, looser than the program's default, on 4 k-points with a Gaussian smearing of 0.25 eV. Each energy is a single point on 24 k-points, at a smearing of 0.15 eV, with a search for lower electronic states, extrapolated to no smearing. In those the program solves a few k-points and interpolates to the rest, which isn't its default, and the search's trials take a coarser mesh. The other cells' meshes are about as dense. The other methods are such single points on r²SCAN's lowest structures, scaled to their own volume of Cu: PBEsol (360 eV, lengths × 0.9964) and RPBE (360 eV, lengths × 1.0269). Neighbours are an element's atoms up to 1.25 times as far as its nearest. A segregation energy is a form's energy less that of the guest's lowest form in the perfect crystal, so a negative one means that the boundary binds it. Whether the guest would dissolve or precipitate isn't tested.", "known_errors": "In our tests on 14 cases in metals, twice the area moved the lowest segregation energy by 0.04 eV on average (6% of the mean size, and at most 0.20 eV), and the change in the work of separation by 0.05 eV on average (5% of the mean size, and at most 0.39 eV). Harder searches on other potentials found a form over 0.05 eV lower, in the bulk or at the boundary, in none of 40 random cases, and on the faces in 1 of 40.", "lab_check": "This sort missed its lab check, of segregation energies in metals. Differences between guests' enthalpies in one metal were off by 0.43 eV, or 139% of their measured size. The median of three of our higher-energy boundaries stood for a polycrystal. Ours is the lowest site's energy at 0 K, while a measurement is made hot, and averages over many sites.", "clean_boundary": {"method": "r²SCAN", "crystal": "fcc", "sigma": 9, "disorientation_deg": 38.94, "energy_J_m2": 0.664, "excess_volume_A": 0.12, "work_of_separation_J_m2": 3.12, "roomiest_hole_radius_A": 1.9, "roomiest_hole_radius_in_the_bulk_A": 1.79, "repeat_in_coincidence_cells": 1, "found_by": "A search of 12,279 trials on interatomic potentials, ranked by the learned PET-MAD, varied the grains' slide, the boundary's number of atoms and its repeat, at the crystal's composition. r²SCAN relaxed the lowest candidates, and this is the lowest of those that ended soundly, or the simplest that ties with it."}, "in_the_perfect_crystal": [{"form": "in place of Cu", "r²SCAN": {"site_without_the_guest": {"neighbours": "12 Cu at a mean 2.53 Å", "Voronoi_volume_A3": 11.4}, "guest_to_neighbours_A": {"Cu": [2.61, 2.62, 2.62, 2.62, 2.62, 2.62, 2.62, 2.62, 2.62, 2.62, 2.62, 2.62]}, "guest_Voronoi_volume_A3": 12.6, "largest_move_of_the_host_A": 0.09, "guest_Bader_charge_e": 0.42}}], "at_the_boundary": [{"form": "in place of Cu, 2.0 Å from the plane (the roomiest site)", "such_places_per_nm2": 7.37, "r²SCAN": {"site_without_the_guest": {"neighbours": "13 Cu at a mean 2.64 Å", "Voronoi_volume_A3": 12.6}, "guest_to_neighbours_A": {"Cu": [2.63, 2.63, 2.69, 2.7, 2.73, 2.74, 2.75, 2.75, 2.75, 2.75, 2.75, 2.76, 2.76]}, "guest_Voronoi_volume_A3": 13.9, "largest_move_of_the_host_A": 0.13, "guest_Bader_charge_e": 0.44, "segregation_energy_eV": -0.62}}, {"form": "in place of Cu, 3.6 Å from the plane", "such_places_per_nm2": 7.37, "r²SCAN": {"site_without_the_guest": {"neighbours": "12 Cu at a mean 2.56 Å", "Voronoi_volume_A3": 11.7}, "guest_to_neighbours_A": {"Cu": [2.51, 2.61, 2.61, 2.62, 2.62, 2.62, 2.68, 2.68, 2.71, 2.71, 2.72, 2.72]}, "guest_Voronoi_volume_A3": 13.1, "largest_move_of_the_host_A": 0.16, "guest_Bader_charge_e": 0.41, "segregation_energy_eV": -0.21}}, {"form": "in place of Cu, 1.0 Å from the plane", "such_places_per_nm2": 7.37, "r²SCAN": {"site_without_the_guest": {"neighbours": "12 Cu at a mean 2.55 Å", "Voronoi_volume_A3": 11.6}, "guest_to_neighbours_A": {"Cu": [2.54, 2.54, 2.56, 2.6, 2.6, 2.61, 2.61, 2.73, 2.73, 2.73, 2.75, 2.76]}, "guest_Voronoi_volume_A3": 13.1, "largest_move_of_the_host_A": 0.14, "guest_Bader_charge_e": 0.42, "segregation_energy_eV": -0.11}}, {"form": "in place of Cu, on the plane", "such_places_per_nm2": 7.37, "r²SCAN": {"site_without_the_guest": {"neighbours": "12 Cu at a mean 2.54 Å", "Voronoi_volume_A3": 11.5}, "guest_to_neighbours_A": {"Cu": [2.53, 2.53, 2.57, 2.57, 2.59, 2.59, 2.64, 2.64, 2.71, 2.71, 2.75, 2.76]}, "guest_Voronoi_volume_A3": 12.9, "largest_move_of_the_host_A": 0.13, "guest_Bader_charge_e": 0.39, "segregation_energy_eV": -0.04}}, {"form": "in place of Cu, 0.6 Å from the plane", "such_places_per_nm2": 7.37, "r²SCAN": {"site_without_the_guest": {"neighbours": "11 Cu at a mean 2.51 Å", "Voronoi_volume_A3": 11.6}, "guest_to_neighbours_A": {"Cu": [2.55, 2.55, 2.56, 2.57, 2.57, 2.58, 2.61, 2.61, 2.65, 2.66, 2.77]}, "guest_Voronoi_volume_A3": 13.1, "largest_move_of_the_host_A": 0.22, "guest_Bader_charge_e": 0.42, "segregation_energy_eV": 0.0}}, {"form": "in place of Cu, 3.2 Å from the plane", "such_places_per_nm2": 7.37, "r²SCAN": {"site_without_the_guest": {"neighbours": "12 Cu at a mean 2.53 Å", "Voronoi_volume_A3": 11.4}, "guest_to_neighbours_A": {"Cu": [2.57, 2.57, 2.59, 2.59, 2.6, 2.6, 2.63, 2.63, 2.63, 2.63, 2.68, 2.75]}, "guest_Voronoi_volume_A3": 12.8, "largest_move_of_the_host_A": 0.16, "guest_Bader_charge_e": 0.41, "segregation_energy_eV": 0.01}}, {"form": "in place of Cu, 1.6 Å from the plane (the tightest site)", "such_places_per_nm2": 7.37, "r²SCAN": {"site_without_the_guest": {"neighbours": "12 Cu at a mean 2.52 Å", "Voronoi_volume_A3": 11.3}, "guest_to_neighbours_A": {"Cu": [2.53, 2.53, 2.59, 2.59, 2.6, 2.6, 2.61, 2.61, 2.65, 2.65, 2.71, 2.74]}, "guest_Voronoi_volume_A3": 12.6, "largest_move_of_the_host_A": 0.14, "guest_Bader_charge_e": 0.39, "segregation_energy_eV": 0.06}}], "lowest_form": {"segregation_energy_eV": {"r²SCAN": -0.62, "PBEsol": -0.63, "RPBE": -0.52}, "agreement": "The methods agree on the sign. In r²SCAN, PBEsol and RPBE the boundary binds the guest. They span 0.11 eV, or 17% of the largest."}, "cohesion": {"method": "The cell is parted at the weakest cut that was found for the clean boundary (others may be as weak) by 13 Å of vacuum, with a dipole correction, and relaxed. The change in the work of separation is the guest's energy on the faces less that in its lowest form at the boundary (Rice and Wang's measure), so a positive one strengthens it and a negative one embrittles it. This is ideal brittle parting, with no plasticity, and it matters only as far as the guest gathers there. r²SCAN relaxed 5 of the potential's forms on the faces.", "lab_check": "This sort passed its lab check, of the sign of a guest's effect on cohesion in metals. Most of those measurements are loose, and the size of the change is unchecked.", "with_the_guest_in_its_lowest_form_on_or_just_under_either_face": {"form": "in place of Cu, in the outermost plane of a face", "r²SCAN": {"site_without_the_guest": {"neighbours": "8 Cu at a mean 2.53 Å"}, "guest_off_that_site_A": 0.49, "guest_to_neighbours_A": {"Cu": [2.65, 2.65, 2.72, 2.72, 2.73, 2.73, 2.85, 2.92]}, "largest_move_of_the_host_A": 0.09, "guest_Bader_charge_e": 0.31, "change_in_work_function_eV": -0.05, "segregation_energy_eV": -1.35}, "change_in_work_of_separation_eV_per_guest": {"r²SCAN": -0.73, "PBEsol": -0.69, "RPBE": -0.59}, "at_this_coverage": {"r²SCAN": {"J_m2": -0.11, "percent_of_the_clean_work": -3.5}}, "agreement": "The methods agree on the sign. In r²SCAN, PBEsol and RPBE it lowers the work of separation of the boundary. They span 0.14 eV, or 19% of the largest."}, "with_the_guest_left_where_that_cut_finds_it": {"form": "in place of Cu, 1.6 Å beneath the outermost plane of a face, though open to the vacuum", "r²SCAN": {"site_without_the_guest": {"neighbours": "10 Cu at a mean 2.57 Å"}, "guest_off_that_site_A": 0.55, "guest_to_neighbours_A": {"Cu": [2.58, 2.63, 2.63, 2.65, 2.65, 2.81, 2.81, 2.94, 3.06, 3.06]}, "largest_move_of_the_host_A": 0.18, "guest_Bader_charge_e": 0.35, "change_in_work_function_eV": 0.01, "segregation_energy_eV": -1.16}, "change_in_work_of_separation_eV_per_guest": {"r²SCAN": -0.54, "PBEsol": -0.52, "RPBE": -0.42}, "at_this_coverage": {"r²SCAN": {"J_m2": -0.08, "percent_of_the_clean_work": -2.6}}, "agreement": "The methods agree on the sign. In r²SCAN, PBEsol and RPBE it lowers the work of this parting, which isn't the easiest. They span 0.12 eV, or 22% of the largest."}}, "structure": {"about": "The lowest form at the boundary, relaxed in r²SCAN, in Å, from the guest outwards. The boundary is normal to z.", "cell": [[10.113, 0.0, 0.0], [5.057, 10.727, 0.0], [0.0, 0.0, 22.992]], "atoms": "In 0.00 0.00 0.00; Cu -2.63 0.01 -0.01; Cu 2.63 0.01 -0.01; Cu 0.00 -2.42 -1.19; Cu 0.00 2.67 0.40; Cu -1.28 -2.18 1.04; Cu 1.28 -2.18 1.04; Cu 0.00 -0.76 2.64; Cu -1.27 1.33 2.04; Cu -1.29 1.79 -1.65; Cu 1.28 1.33 2.04; Cu 1.29 1.79 -1.65; Cu -1.28 -0.55 -2.38; Cu 1.29 -0.55 -2.38; Cu -2.52 -2.34 -1.15; Cu 2.53 -2.34 -1.15; Cu -2.52 2.60 0.38; Cu 2.53 2.60 0.38; Cu -2.52 -0.75 2.58; Cu 2.53 -0.75 2.58; Cu 0.00 1.18 -3.79; Cu 0.00 1.14 4.18; Cu -3.79 -2.11 1.00; Cu 3.80 -2.11 1.00; Cu -3.79 1.28 1.99; Cu 3.80 1.28 1.99; Cu -1.27 -4.29 -0.14; Cu 1.27 -4.29 -0.14; Cu -3.80 1.75 -1.62; Cu 3.80 1.75 -1.62; Cu -3.80 -0.54 -2.33; Cu 3.80 -0.55 -2.33; Cu -1.27 4.20 -1.05; Cu 1.27 4.20 -1.05; Cu 0.00 3.33 3.05; Cu -1.27 -2.92 -3.27; Cu 1.27 -2.92 -3.27; Cu 0.00 -1.14 -4.49; Cu 0.00 3.50 -3.07; Cu 0.00 -4.19 2.06; Cu -1.26 -2.74 3.58; Cu 1.26 -2.74 3.58; Cu 2.54 1.18 -3.79; Cu -2.54 1.18 -3.79; Cu -1.27 4.56 1.38; Cu 1.27 4.56 1.38; Cu -2.54 1.13 4.17; Cu 2.54 1.13 4.17; Cu 5.06 0.01 -0.01; Cu -2.53 3.32 3.05; Cu 2.53 3.32 3.05; Cu 0.00 -1.17 5.04; Cu 2.53 -1.13 -4.48; Cu -2.54 -1.13 -4.48; Cu 0.00 -4.78 -2.24; Cu -2.53 -4.18 2.06; Cu 2.53 -4.18 2.06; Cu 2.53 3.50 -3.08; Cu -2.53 3.50 -3.08; Cu -5.05 -2.34 -1.15; Cu 5.06 2.60 0.38; Cu -3.79 -4.26 -0.14; Cu -5.05 -0.75 2.59; Cu -2.52 -1.17 5.01; Cu 2.53 -1.17 5.01; Cu 3.80 4.17 -1.06; Cu -3.79 -2.91 -3.26; Cu -2.52 -4.76 -2.23; Cu 2.53 -4.76 -2.23; Cu -3.79 -2.73 3.56; Cu 3.79 4.54 1.38; Cu 1.26 2.90 -5.21; Cu -1.27 2.90 -5.22; Cu 1.26 0.60 -5.94; Cu -1.27 0.60 -5.94; Cu 1.27 3.04 5.18; Cu -1.27 3.04 5.18; Cu -1.27 0.60 6.24; Cu 1.27 0.60 6.24; Cu 0.00 -3.60 -5.30; Cu 5.06 1.18 -3.78; Cu 0.00 -3.60 5.58; Cu 5.06 1.13 4.16; Cu 5.06 3.30 3.04; Cu 1.26 -5.35 4.04; Cu -1.26 -5.35 4.04; Cu -5.06 -1.13 -4.47; Cu -5.06 -4.16 2.05; Cu 1.26 -1.83 -6.49; Cu -1.27 -1.83 -6.49; Cu 5.06 3.49 -3.08; Cu 2.53 -3.60 -5.29; Cu -2.53 -3.60 -5.29; Cu 1.26 5.28 -4.26; Cu -1.27 5.28 -4.26; Cu 3.79 2.90 -5.22; Cu 3.79 0.60 -5.94; Cu -3.80 0.60 -5.94; Cu -2.53 -3.59 5.57; Cu 2.53 -3.59 5.57; Cu 3.80 3.03 5.18; Cu -5.06 -1.17 5.01; Cu -5.06 -4.75 -2.23; Cu -3.79 0.60 6.23; Cu 3.80 0.60 6.23; Cu -1.27 -1.87 7.04; Cu 1.27 -1.87 7.04; Cu -6.32 -4.26 -0.14; Cu 6.32 4.17 -1.06; Cu 0.00 2.46 7.25; Cu -6.32 -2.91 -3.26; Cu -3.79 -5.33 4.04; Cu 3.79 -1.83 -6.49; Cu -3.80 -1.83 -6.49; Cu -6.32 -2.73 3.56; Cu 3.79 5.28 -4.27; Cu 0.00 2.35 -7.50; Cu 6.32 4.54 1.38; Cu 0.00 4.70 -6.35; Cu -0.01 -0.26 -7.92; Cu 0.00 4.84 6.31; Cu 2.53 2.46 7.25; Cu -2.53 2.46 7.25; Cu -5.06 -3.60 -5.28; Cu -3.79 -1.86 7.03; Cu 3.79 -1.86 7.03; Cu 0.00 -0.10 8.25; Cu 2.52 2.35 -7.50; Cu -2.53 2.35 -7.50; Cu 2.52 4.70 -6.35; Cu -2.53 4.70 -6.35; Cu 2.52 -0.26 -7.92; Cu -2.53 -0.26 -7.92; Cu -5.06 -3.59 5.57; Cu 2.53 4.84 6.31; Cu -2.53 4.84 6.31; Cu 1.26 -4.12 -7.37; Cu -1.27 -4.12 -7.37; Cu 2.53 -0.09 8.25; Cu -2.53 -0.10 8.25; Cu 6.32 2.90 -5.22; Cu 6.32 3.03 5.18; Cu 1.26 -4.18 7.75; Cu -1.27 -4.18 7.75; Cu 5.05 2.45 7.26; Cu -6.32 -5.33 4.04; Cu -3.80 -4.12 -7.37; Cu 1.26 -2.22 -8.91; Cu -1.27 -2.22 -8.91; Cu 6.32 5.28 -4.27; Cu 5.05 2.35 -7.50; Cu 5.05 4.70 -6.35; Cu -5.06 -0.26 -7.92; Cu 5.05 4.84 6.32; Cu 0.00 -2.47 9.19; Cu 1.26 1.76 9.27; Cu -1.27 1.76 9.27; Cu 1.26 4.24 8.45; Cu -1.27 4.24 8.45; Cu -3.80 -4.17 7.74; Cu 1.26 1.12 -9.47; Cu -1.27 1.12 -9.47; Cu 1.26 4.44 -8.49; Cu -1.27 4.44 -8.49; Cu -5.06 -0.09 8.25; Cu 2.53 -2.46 9.18; Cu -2.53 -2.46 9.18; Cu 3.79 -2.22 -8.91; Cu -3.80 -2.22 -8.91; Cu 3.79 1.76 9.27; Cu -3.80 1.76 9.27; Cu 3.79 4.24 8.45; Cu 3.79 1.12 -9.47; Cu -3.80 1.12 -9.47; Cu 3.79 4.44 -8.49; Cu 1.26 -0.67 10.33; Cu -1.27 -0.67 10.33; Cu -0.01 -4.24 -9.55; Cu -6.32 -4.12 -7.37; Cu -0.01 -0.92 -10.53; Cu -0.01 3.14 -10.11; Cu 2.52 -4.24 -9.55; Cu -2.53 -4.24 -9.55; Cu -5.06 -2.46 9.18; Cu -6.32 -4.17 7.74; Cu 2.52 -0.92 -10.53; Cu -2.53 -0.92 -10.53; Cu 2.52 3.14 -10.11; Cu -2.53 3.14 -10.11; Cu -0.01 -4.76 9.91; Cu 3.79 -0.67 10.33; Cu -3.80 -0.67 10.33; Cu -0.01 3.53 10.46; Cu 2.52 -4.76 9.91; Cu -2.53 -4.76 9.91; Cu 2.52 3.53 10.46; Cu -2.53 3.53 10.46; Cu 6.32 4.24 8.45; Cu -0.01 1.25 11.34; Cu 6.32 4.44 -8.49; Cu -5.06 -4.24 -9.55; Cu 2.52 1.25 11.34; Cu -2.53 1.25 11.34; Cu -5.06 -0.92 -10.53; Cu 5.05 3.14 -10.11; Cu 1.26 -3.02 11.47; Cu -1.27 -3.02 11.47; Cu -5.06 -4.76 9.91; Cu 5.05 3.53 10.46; Cu 1.26 5.10 -11.09; Cu -1.27 5.10 -11.09; Cu -3.80 -3.02 11.47; Cu 5.05 1.25 11.34; Cu 3.79 5.10 -11.09; Cu -6.32 -3.02 11.47; Cu 6.32 5.10 -11.09"}, "run_times": ["relaxations with the learned potential PET-MAD, which propose the guest's sites, 3 runs (108 to 216 atoms): 123 to 345 s each on 16 vCPUs (AMD EPYC, Intel Xeon).", "r²SCAN relaxation, 4 runs (108 to 109 atoms): 95 to 339 s each on 8 vCPUs (AMD EPYC, Intel Xeon).", "r²SCAN single point, with a search for lower electronic states, in the DFT code, 2 runs (108 atoms): 354 to 466 s each on 16 vCPUs (AMD EPYC).", "PBEsol stresses of the perfect crystal, for its lattice, in the DFT code (1 atoms): 4 s on 16 vCPUs (AMD EPYC).", "PBEsol single point, with a search for lower electronic states, in the DFT code, 2 runs (108 atoms): 319 to 676 s each on 8 vCPUs (AMD EPYC, Intel Xeon).", "RPBE stresses of the perfect crystal, for its lattice, in the DFT code (1 atoms): 5 s on 16 vCPUs (AMD EPYC).", "RPBE single point, with a search for lower electronic states, in the DFT code, 2 runs (108 atoms): 466 to 721 s each on 8 vCPUs (AMD EPYC, Intel Xeon).", "r²SCAN relaxation, 8 runs (216 atoms): 153 to 1,017 s each on 16 vCPUs (AMD EPYC, Intel Xeon).", "r²SCAN relaxation, 7 runs (216 to 217 atoms): 13 to 26 s each on one H100.", "r²SCAN single point, with a search for lower electronic states, in the DFT code, 2 runs (216 atoms): 58 to 85 s each on one H200.", "r²SCAN single point, with a search for lower electronic states, in the DFT code, 10 runs (216 atoms): 59 to 91 s each on one H100.", "PBEsol single point, with a search for lower electronic states, in the DFT code, 3 runs (216 atoms): 33 to 58 s each on one H100.", "PBEsol single point, with a search for lower electronic states, in the DFT code, 2 runs (216 atoms): 36 to 44 s each on one H200.", "RPBE single point, with a search for lower electronic states, in the DFT code, 3 runs (216 atoms): 40 to 45 s each on one H100.", "RPBE single point, with a search for lower electronic states, in the DFT code, 2 runs (216 atoms): 36 to 41 s each on one H200.", "r²SCAN relaxation (216 atoms): 21 s on one H200."]}